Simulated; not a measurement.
{"property": "energy of slip along a plane", "host": "IrAl", "host_structure": "B2", "slip": "slip by [0 0 1] on (1 0 0)", "series": ["The slip by [0 0 1] on (1 0 0) in B2 crystals", "Slip in B2 IrAl"], "definition": "It's the generalised stacking-fault energy: the excess over the perfect crystal, for each unit of area, as the crystal above a plane slips on that below. Its highest value is the unstable fault energy, and isn't a dislocation's Peierls barrier. On the straight path the atoms and the cell relax only along the normal. Its second half mirrors its first. No atom relaxes along the vector, and the plane keeps its smallest cell, so a lower route may exist.", "method": "r²SCAN, with plane waves and PAW, in a leaning periodic cell of 14 atoms with no vacuum, and one slip plane in its 21 Å. The learned potential PET-MAD mapped 121 shifts, up to 1.1 Å to either side of the straight path. It found no route over 4% lower, and r²SCAN's top fell by under 2% when it was shaken and freed sideways. The plane waves faded out smoothly about a cutoff of 570 eV, with Gaussian smearing of 0.2 eV, and energies are taken to zero width. It was relaxed on 11×11×2 (generalised) k-points, and its energy is on 19×19×2 (generalised). The DFT code's search for lower electronic states ran on each final structure, and included magnetic ones. PBEsol, RPBE and LDA repeated the highest points as single points on r²SCAN's structures, at 330, 330 and 330 eV. The structures were scaled by 0.999 for PBEsol, 1.013 for RPBE and 0.992 for LDA, which brings the pure host to that functional's own volume. There is no spin–orbit coupling, and no vibration or temperature. Neighbours are listed out to 3.16 Å, or to 1.22 times the nearest one's distance if that is more.", "known_errors": "The energy of slip hasn't been checked against measurements. Cells half as long again moved six curves' tops by 0.3% on average. A search on a wider grid, with about four times the points, found no lower unbroken path for any of 20 curves drawn at random.", "geometry_r2SCAN": {"vector_in_the_printed_cells_ang": [0.0, -2.994, 0.0], "its_length_ang": 2.994, "gap_between_the_atomic_planes_ang": 1.497}, "straight_path": {"highest_energy_mJ_per_m2": {"r2SCAN": 1549, "PBEsol": 1532, "RPBE": 1285, "LDA": 1522}, "agreement": "The methods agree on the sign. They span 264, or 18% of their mean size.", "its_share_of_the_vector": 0.5, "steepest_slope_r2SCAN_GPa": 22.5, "curve_r2SCAN": {"share_of_the_vector": [0.1, 0.2, 0.3, 0.4, 0.5], "energy_mJ_per_m2": [327, 970, 1358, 1512, 1549], "restoring_stress_GPa": [19.58, 19.4, 8.24, 2.78, 0.0], "expansion_along_the_normal_ang": [0.04, 0.26, 0.53, 0.64, 0.68], "shortest_distance_across_the_plane_ang": ["Ir–Al 2.47", "Ir–Al 2.46", "Ir–Al 2.51", "Ir–Al 2.53", "Ir–Al 2.54"]}, "at_the_highest_point_r2SCAN": {"on_the_coarser_mesh_mJ_per_m2": 1587, "nearest_inequivalent_atoms": [{"element": "Ir", "height_ang": -4.02, "neighbours_ang": "4 Al at 2.562, 4 Al at 2.670, 2 Ir at 2.991, 4 Ir at 2.994", "bader_charge_e": -2.21}, {"element": "Al", "height_ang": -2.39, "neighbours_ang": "4 Ir at 2.519, 4 Ir at 2.670, 4 Al at 2.994, 1 Al at 3.071", "bader_charge_e": 2.3}, {"element": "Ir", "height_ang": -1.03, "neighbours_ang": "4 Al at 2.519, 2 Al at 2.540, 5 Ir at 2.994", "bader_charge_e": -2.18}, {"element": "Al", "height_ang": 1.03, "neighbours_ang": "2 Ir at 2.540, 4 Ir at 2.643, 4 Al at 2.994, 1 Al at 3.064", "bader_charge_e": 2.12}, {"element": "Ir", "height_ang": 2.61, "neighbours_ang": "4 Al at 2.584, 4 Al at 2.643, 4 Ir at 2.994, 1 Ir at 3.050", "bader_charge_e": -2.49}, {"element": "Al", "height_ang": 4.09, "neighbours_ang": "4 Ir at 2.584, 4 Ir at 2.634, 4 Al at 2.994, 1 Al at 3.038, 1 Al at 3.064", "bader_charge_e": 2.31}], "cell_ang": [[2.994, 0.0, 0.0], [0.0, 2.994, 0.0], [0.0, -1.497, 21.634]], "atoms_ang": ["Al 1.497 1.497 0.591", "Ir 0.000 0.000 2.065", "Al 1.497 1.497 3.610", "Ir 0.000 0.000 5.054", "Al 1.497 1.497 6.681", "Ir 0.000 0.000 8.047", "Al 1.497 0.000 10.098", "Ir 0.000 1.497 11.681", "Al 1.497 0.000 13.163", "Ir 0.000 1.497 14.731", "Al 1.497 0.000 16.200", "Ir 0.000 1.497 17.725", "Al 1.497 0.000 19.214", "Ir 0.000 1.497 20.713"]}}, "perfect_crystal_r2SCAN": {"space_group": "Pm-3m (221)", "unstrained_cell_to_which_the_indices_refer": {"a_ang": 2.994, "b_ang": 2.994, "c_ang": 2.994, "alpha": 90.0, "beta": 90.0, "gamma": 90.0}, "bulk_modulus_at_fixed_shape_and_sites_GPa": 250, "atoms": [{"element": "Al", "neighbours_ang": "8 Ir at 2.593, 6 Al at 2.994", "bader_charge_e": 2.33}, {"element": "Ir", "neighbours_ang": "8 Al at 2.593, 6 Ir at 2.994", "bader_charge_e": -2.33}]}, "run_times": ["r²SCAN relaxation of the perfect crystal, in the DFT code (2 atoms): 17 s on 8 vCPUs (AMD EPYC).", "a search of paths of slip on the learned potential PET-MAD (8 atoms): 21 s on 16 vCPUs (Intel Xeon).", "r²SCAN single points of the perfect crystal, in the DFT code (14 atoms): 139 s on 8 vCPUs (AMD EPYC).", "r²SCAN relaxations and single points along a slip, in the DFT code, 2 runs (14 atoms): 181 to 452 s each on 16 vCPUs (AMD EPYC).", "PBEsol search for the perfect crystal's volume, in the DFT code (2 atoms): 5 s on 8 vCPUs (AMD EPYC).", "PBEsol single points on r²SCAN's structures, in the DFT code (14 atoms): 29 s on 16 vCPUs (AMD EPYC).", "RPBE search for the perfect crystal's volume, in the DFT code (2 atoms): 6 s on 8 vCPUs (AMD EPYC).", "RPBE single points on r²SCAN's structures, in the DFT code (14 atoms): 36 s on 16 vCPUs (AMD EPYC).", "LDA search for the perfect crystal's volume, in the DFT code (2 atoms): 5 s on 8 vCPUs (AMD EPYC).", "LDA single points on r²SCAN's structures, in the DFT code (14 atoms): 26 s on 16 vCPUs (AMD EPYC)."]}